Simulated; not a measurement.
{"formula": "Ti2Ni3Sn2", "space_group": "R3m", "property": "plasma frequency and Fermi velocity", "method": {"name": "r²SCAN", "program": "The DFT code and BoltzTraP2 26.3.1", "known_error": "In our tests on 28 metals, its plasma frequencies missed the measured ones by 13% in the median and were mostly too high, most of all in the magnets Fe and FeSn, at 1.7 and 2.6 times the measured."}, "notes": ["BoltzTraP2 interpolated the bands from 213 irreducible k-points. The sums over the Fermi surface are at 300 K, without spin–orbit coupling. The plasma frequency is Drude's, unscreened. All electrons are taken to have one mean free path λ, which isn't calculated. Correlations that make electrons heavier are left out."], "values": {"plasma_frequency_eV": 2.09, "rms_fermi_velocity_1e5_m_per_s": 2.29, "resistivity_times_mean_free_path_1e-16_ohm_m2": 26.3, "lowest_plasma_frequency_eV": 2.08, "highest_plasma_frequency_eV": 2.09, "resistivity_times_mean_free_path_along_best_axis_1e-16_ohm_m2": 26.0, "resistivity_times_mean_free_path_along_worst_axis_1e-16_ohm_m2": 26.5}, "structure": {"cell": {"a": 4.239, "c": 20.736}, "sites": [["Ti", "3a", 0, 0, 0], ["Ti", "3a", 0, 0, 0.4948], ["Ni", "3a", 0, 0, 0.1229], ["Ni", "3a", 0, 0, 0.6223], ["Ni", "3a", 0, 0, 0.873], ["Sn", "3a", 0, 0, 0.2508], ["Sn", "3a", 0, 0, 0.7452]], "relaxed_in": "r²SCAN", "starting_structure": "a guess, made by putting other elements into another crystal's structure, and relaxing or resizing it with learned potentials"}, "ground_state": {"method": "r²SCAN", "program": "dft", "energy_above_hull_meV_per_atom": 68, "magnetic_order": "none"}, "notes_on_the_results": {"notes": ["The plasma frequency is 2.08 eV in the ab plane and 2.09 along c, with a root mean square of 2.09. On their own k-mesh, these sums have 0.49 states per eV and atom at the Fermi level.", "The resistivity times λ is 26.5 × 10⁻¹⁶ Ω m² in the ab plane and 26.0 along c, with a harmonic mean of 26.3."]}, "run_times": {"this_property": ["r²SCAN single point with band energies, 2 runs (7 atoms, 500 k-points): 18 s (bands at 98 k-points) and 28 s (bands at 213 k-points) on 4 vCPUs (AMD EPYC).", "r²SCAN single point with band energies (7 atoms, 500 k-points, bands at 320 k-points): 13 s on 16 vCPUs (AMD EPYC).", "BoltzTraP2, band interpolation and Boltzmann transport, 2 runs (7 atoms, 4 bands): 3 s (98 irreducible k-points) and 3 s (213 irreducible k-points) on 4 vCPUs (Intel Xeon).", "Together these used 6.9 vCPU-minutes."]}}